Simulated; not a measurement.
{"film": "amorphous In–Zn oxide (In:Zn = 5:1)", "defect": "one H in an oxygen vacancy", "series": "Single H atoms in oxygen vacancies in amorphous In–Zn oxide (In:Zn = 5:1), from site to site", "method": "Plane-wave PAW DFT in our DFT code, at the one k-point (¼, ¼, ¼) and at the film's own fixed lattice. r²SCAN found the structures, with the middle of a smooth cutoff at 330 eV in the searches and then at 540 eV. HSE06, DD-PBE0 and HISS are single points at those structures, at 510 eV. DD-PBE0 has 1/ε∞ = 0.244 of exact exchange, by the film's calculated ε∞, and HISS is a double range-separated hybrid. An even number of electrons was relaxed without spin, and then tested for a lower magnetic state in r²SCAN, but in the hybrids only at saddles with a narrow gap. \"HSE06, relaxed\" is no single point, but has each structure converged again in HSE06. At each charge DFT relaxed starting structures about the site, and for a full shell that stayed there a learned potential proposed more. The lowest form at the site was taken, which needn't be the lowest in the cell. Where hops were searched, it then settled, step by step, into any lower minimum that it reaches with its electrons kept, either over less than 0.2 eV or, if that minimum is no hop away, by a way no higher than its lowest hop. Values are for the settled form unless they say otherwise. Only forms with the H on metal were searched, and a hydroxyl beside trapped electrons may lie lower. Further electrons count as the defect's if a metal within 4.2 Å of the H has a good share of them, so their trap may be a new bond beside it. Some starts at −1 moved metals or an O by 1 to 3 Å to make room for one, and how fast such a form arises is unknown. The learned potential followed up only the first round of those starts, and only where that gave a new or lower form. A hop moves an O or H by over 1.5 Å to another site, or changes what an H is bonded to. It keeps any trapped electrons at every minimum and saddle on its way, and in r²SCAN has a barrier back of at least 0.15 eV. Its barrier is r²SCAN's highest saddle over the start, with no zero-point energy or correction for images. Where it has several, those within 0.1 eV of that one were tested too, and some lower ones, as where its prefactor is large. Its rate adds the waiting time over any of them that lengthens the wait by a quarter or more in some method. An untested one may still be the slowest. A rate is along that one way, and counts no time in any minimum but the start. A hop's end may fall further. A single hop may be undone, so these aren't the activation energies of diffusion. Climbing-image nudged elastic bands (NEBs) ran towards the likeliest neighbouring minima. A saddle was sought at each hump, and any that converged was relaxed down both sides, until saddles, or NEBs with no hump, joined the two ends, or a few rounds had run. The lowest hops found are given, with each sort of end in turn. Rates are from harmonic transition-state theory with quantum modes and no thermal expansion, times Skodje and Truhlar's tunnelling factor for a parabolic barrier. A prefactor is one saddle's rate divided by exp(−barrier/kT), so it includes the zero-point energy, which the barrier leaves out. Every method's rate has r²SCAN's prefactor, in which any other mode within 15 cm⁻¹ of zero counts as 15. The modes are the whole cell's, at the lower cutoff. Structures and charges are r²SCAN's. In, Ga and Zn count as bonded to O within 2.65, 2.35 and 2.5 Å, and to H within 2.45, 2.2 and 2.25. A bond to O is broken or made if it passes that by 0.15 Å on both sides. Coordinates are in Å from the O, the vacant site, the H or the middle of two H.", "film's_making": "The film is modelled by 7 cubic, periodic and stoichiometric cells of 174 atoms, with no surface and no hydrogen of their own. A learned potential cooled each from a melt, at 30 K/ps from 1,900 to 700 K, at no pressure. Most compositions were cooled more slowly, but those like this one then tend to crystallise. 1 more of this film's cells was dropped for beginning to crystallise. r²SCAN relaxed the cells to zero pressure, though a cube keeps a shear stress of about 1 GPa, and aged them: it put a vacancy (neutral, and +2) or a proton at each O, or a hydride beside each metal atom, relaxed, undid that and relaxed again, and kept any form that was over 0.04 eV lower with no O–O or metal–metal bond. A wider search can still find lower ones. A sputtered or ALD film isn't made so, and its structure may differ.", "known_errors": "At 34 sites r²SCAN's search was repeated with twice the effort and another seed. Of their 50 lowest barriers, 37 stayed within 0.05 eV. The rest moved by a median of 24%, and three several-fold, mostly as the defect began in another form. At the full cutoff and with opposite finite differences, 12 hops' r²SCAN prefactors moved by 0.08 of a decade (root mean square; 20%), but the harmonic approximation itself wasn't tested. Converged again in cells eight times as large, in r²SCAN at the lower cutoff, 61 barriers moved by 0.10 eV (root mean square; 12% of their mean), and most where the defect rearranges the film widely. Nine more had saddles whose filled level lay over r²SCAN's conduction edge or within 0.3 eV of it, and at least four of those ionised. Even with their electrons kept at the defect, the nine fell by 25% on average (17% in HSE06 at those structures), and two by over 75%. At the same structures, 31 r²SCAN barriers differed in VASP by 0.05 eV (root mean square; 6%). Against the RPA at the same structures, 36 barriers of defects with H were on average 12% lower in r²SCAN, and 7 to 8% in HSE06 and DD-PBE0, while HISS's scattered by 12%. For 24 of bare vacancies, the root mean square difference was 5% in HSE06 and DD-PBE0, 10% in r²SCAN and 14% in HISS.", "lab_check": "We found no measured barrier or rate that is known to be this defect's, so these values are unchecked. Models of films' anneals and transistors' drift that were built on like calculations have missed their tests against measurements.", "cell": {"atoms": "In60 Zn12 O102", "side_Å": 13.26, "film's_density_g/cm³": 6.63}, "site": "cell 7, site 89 (In4), an O that was chosen at random, apart from its cell's others", "charges": [{"charge": "+1", "start": {"vacant_O_site_in_the_perfect_film": {"its_metals_(and_how_many_O_each_has)": "In at 2.08 Å (6 O), In at 2.17 Å (6 O), In at 2.28 Å (5 O), In at 2.29 Å (6 O)", "Bader_charge_e": -1.29, "electron's_potential_energy_over_the_mean_at_O_eV": -0.2}, "hydrogen_is": "H on metal", "hydrogen": [{"nearest_O_Å": 2.421, "its_metals": "In at 1.90 Å (5 O), In at 1.91 Å (4 O)", "Bader_charge_e": -0.44}]}, "search": "66 relaxations at neighbouring places, 39 NEBs and 37 saddles", "ionising": "It can give electrons to the conduction band, as it becomes a hydroxyl. In r²SCAN the lowest such way found has its top 0.68 eV over the start. That is only an upper bound, and has no rate, since the band lies well over its true edge at this k-point. That way is lower than any hop that was found at this charge, so in r²SCAN it would probably ionise first.", "hops": [{"hop": "from H on metal to a hydroxyl", "saddles_on_the_way": 3, "H_moves_Å": [4.27], "film's_change": {"furthest_move": "O by 1.20 Å", "move_over_0.5_Å": "5 O and 1 In", "bonds_broken": "4 In–O", "bonds_made": "3 In–O and 1 Zn–O"}, "saddle": {"its_unstable_mode_moves_most": "H", "hydrogen": [{"nearest_O_Å": 1.553, "its_metals": "In at 1.84 Å (5 O), In at 2.17 Å (4 O)", "Bader_charge_e": -0.1}], "atoms_within_3.5_Å_of_the_moving_H_xyz": "H 0.00 0.00 0.00; O -0.54 -0.25 1.43; In 0.13 -0.02 -1.84; In 0.34 -2.04 0.66; Zn -2.28 -0.85 0.62; O 2.28 -1.28 0.24; O -0.82 2.13 -1.31; O -2.22 -1.09 -1.32; In 2.76 0.80 0.06; O 2.36 0.49 -1.99; In -0.53 1.18 3.10; In -2.55 2.30 0.08; O 2.14 2.73 0.24", "imaginary_wavenumber_cm⁻¹": 690}, "end": {"hydrogen_is": "a hydroxyl", "hydrogen": [{"nearest_O_Å": 0.974, "next_O_Å": 2.25, "between_those_O_Å": 3.19, "nearest_O's_metals": "Zn at 2.16 Å (4 O), In at 2.26 Å (6 O), In at 2.32 Å (4 O)", "Bader_charge_e": 0.55}], "trapped_electrons": {"of_the_highest_filled_level": "In with 5 O has 14% (and gains 0.50 e), In with 4 O has 10% (and gains 0.39 e)", "closest_of_those_metals": "In–In at 2.93 Å, against 3.08 in the perfect film"}}, "end_over_the_start_eV": {"r²SCAN": -0.63, "HSE06": -0.61, "DD-PBE0": -0.59, "HISS": -0.22}, "barrier_eV": {"r²SCAN": 0.75, "HSE06": 0.77, "DD-PBE0": 0.77, "HISS": 0.99, "HSE06, relaxed": 0.74}, "barrier's_range_across_methods": {"eV": 0.25, "percent_of_their_mean": 30}, "repeats": [{"method": "Exact exchange with RPA correlation in our DFT code, on r²SCAN's orbitals, with a screening cutoff of 200 eV and at the same k-point and structures. The program warns of so coarse a mesh, but in one InGaZnO₄ cell a 2×2×2 one moved a level and two barriers by under 0.01 eV (about 1% of a barrier).", "barrier_eV": 0.82}], "zero-point_change_eV": -0.08, "rates": {"100 °C": {"prefactor_THz": 130.0, "log10_of_the_rate_per_second": {"r²SCAN": 4.0, "HSE06": 3.8, "DD-PBE0": 3.7, "HISS": 0.7, "HSE06, relaxed": 4.1}, "range_in_decades": 3.3, "H's_rate_over_D's": 2.0}, "250 °C": {"prefactor_THz": 74.0, "log10_of_the_rate_per_second": {"r²SCAN": 6.6, "HSE06": 6.5, "DD-PBE0": 6.4, "HISS": 4.3, "HSE06, relaxed": 6.7}, "range_in_decades": 2.4, "H's_rate_over_D's": 1.6}, "400 °C": {"prefactor_THz": 58.0, "log10_of_the_rate_per_second": {"r²SCAN": 8.1, "HSE06": 8.0, "DD-PBE0": 8.0, "HISS": 6.4, "HSE06, relaxed": 8.2}, "range_in_decades": 1.8, "H's_rate_over_D's": 1.5}}, "notes": ["At the end, in r²SCAN, the highest filled level lies over the conduction edge or within 0.3 eV of it, so in a larger cell the band may take its electrons.", "At the end, relaxing in HSE06 led to another structure, with a move of 1.2 Å, so that has no value."]}, {"hop": "H moves among the metals", "saddles_on_the_way": 3, "H_moves_Å": [3.6], "film's_change": {"furthest_move": "O by 2.23 Å", "move_over_0.5_Å": "5 O and 1 In", "bonds_broken": "3 In–O and 2 Zn–O", "bonds_made": "3 In–O and 1 Zn–O"}, "saddle": {"its_unstable_mode_moves_most": "H", "hydrogen": [{"nearest_O_Å": 2.082, "its_metals": "In at 1.71 Å (3 O), In at 1.97 Å (4 O)", "Bader_charge_e": -0.35}], "atoms_within_3.5_Å_of_the_moving_H_xyz": "H 0.00 0.00 0.00; In 0.53 -1.62 -0.01; In -0.39 1.13 1.57; O -1.45 1.47 -0.27; O 1.03 -1.28 -2.04; O -1.00 -0.60 2.54; O 2.56 -1.37 0.15; O 1.55 1.16 2.24; In -0.30 2.72 -1.53; Zn 2.85 -0.20 -1.61; O -0.09 -3.24 0.97; In -3.36 0.57 -0.20; O 1.36 3.15 -0.35", "imaginary_wavenumber_cm⁻¹": 202}, "end": {"hydrogen_is": "H on metal", "hydrogen": [{"nearest_O_Å": 2.457, "its_metals": "In at 1.81 Å (4 O), In at 2.06 Å (4 O)", "Bader_charge_e": -0.42}]}, "end_over_the_start_eV": {"r²SCAN": 0.55, "HSE06": 0.58, "DD-PBE0": 0.58, "HISS": 0.67}, "barrier_eV": {"r²SCAN": 0.94, "HSE06": 0.8, "DD-PBE0": 0.81, "HISS": 0.68, "HSE06, relaxed": 0.81}, "barrier's_range_across_methods": {"eV": 0.26, "percent_of_their_mean": 32}, "zero-point_change_eV": 0.02, "other_saddles_that_slow_it": [{"over_r²SCAN's_highest_eV": {"r²SCAN": -0.02, "HSE06": 0.05, "DD-PBE0": 0.04, "HISS": 0.14}, "imaginary_wavenumber_cm⁻¹": 52, "zero-point_change_eV": 0.01, "prefactor_THz": {"100 °C": 1.4, "250 °C": 1.7, "400 °C": 1.8}}], "rates": {"100 °C": {"prefactor_THz": 1.5, "log10_of_the_rate_per_second": {"r²SCAN": -0.7, "HSE06": 0.6, "DD-PBE0": 0.5, "HISS": 1.0, "HSE06, relaxed": 0.5}, "range_in_decades": 1.7, "H's_rate_over_D's": 1.0}, "250 °C": {"prefactor_THz": 1.8, "log10_of_the_rate_per_second": {"r²SCAN": 3.0, "HSE06": 3.9, "DD-PBE0": 3.9, "HISS": 4.3, "HSE06, relaxed": 3.9}, "range_in_decades": 1.3, "H's_rate_over_D's": 1.1}, "400 °C": {"prefactor_THz": 2.1, "log10_of_the_rate_per_second": {"r²SCAN": 5.0, "HSE06": 5.8, "DD-PBE0": 5.7, "HISS": 6.1, "HSE06, relaxed": 5.7}, "range_in_decades": 1.0, "H's_rate_over_D's": 1.1}}, "notes": ["At the end, relaxing in HSE06 led to another structure, with a move of 0.9 Å, so that has no value.", "Its rates, and H's over D's (in r²SCAN), count the other saddle given too, while the barrier and the prefactor beside them are those of r²SCAN's highest alone. A height over it is from single points at both saddles, as the search left them, with spin tested only at a narrow gap. Relaxed HSE06 takes HSE06's."]}, {"hop": "from H on metal to a hydroxyl", "saddles_on_the_way": 2, "H_moves_Å": [3.36], "film's_change": {"furthest_move": "In by 0.86 Å", "move_over_0.5_Å": "1 In and 1 O", "bonds_broken": "2 In–O", "bonds_made": "1 In–O and 1 Zn–O"}, "saddle": {"its_unstable_mode_moves_most": "H", "hydrogen": [{"nearest_O_Å": 1.52, "its_metals": "In at 1.82 Å (4 O), In at 2.07 Å (5 O)", "Bader_charge_e": -0.12}], "atoms_within_3.5_Å_of_the_moving_H_xyz": "H 0.00 0.00 0.00; O -0.29 0.72 1.30; In 0.92 -0.18 -1.56; In -1.80 -0.85 0.56; In 0.32 2.45 0.40; O -0.22 2.20 -1.63; O 1.83 -2.02 -0.96; O -2.77 0.98 0.30; O -0.73 -3.01 0.05; In -2.28 1.58 -1.60; O 2.92 0.43 -1.36; O -1.52 -1.47 2.50; In -0.17 0.07 3.33; O 1.23 -1.43 2.88; In 0.30 -2.92 1.84; O 2.27 2.48 0.86", "imaginary_wavenumber_cm⁻¹": 877}, "end": {"hydrogen_is": "a hydroxyl", "hydrogen": [{"nearest_O_Å": 0.976, "next_O_Å": 2.16, "between_those_O_Å": 2.76, "nearest_O's_metals": "In at 2.14 Å (4 O), In at 2.27 Å (6 O), In at 2.45 Å (5 O)", "Bader_charge_e": 0.58}], "trapped_electrons": {"of_the_highest_filled_level": "In with 4 O has 19% (and gains 0.65 e), In with 5 O has 14% (and gains 0.42 e)", "closest_of_those_metals": "In–In at 2.99 Å, against 3.33 in the perfect film"}}, "end_over_the_start_eV": {"r²SCAN": -0.4, "HSE06": -0.52, "DD-PBE0": -0.51, "HISS": -0.38, "HSE06, relaxed": -0.55}, "barrier_eV": {"r²SCAN": 1.37, "HSE06": 1.32, "DD-PBE0": 1.33, "HISS": 1.4, "HSE06, relaxed": 1.31}, "barrier's_range_across_methods": {"eV": 0.08, "percent_of_their_mean": 6}, "zero-point_change_eV": -0.03, "rates": {"100 °C": {"prefactor_THz": 84.0, "log10_of_the_rate_per_second": {"r²SCAN": -4.6, "HSE06": -3.9, "DD-PBE0": -4.0, "HISS": -4.9, "HSE06, relaxed": -3.8}, "range_in_decades": 1.1, "H's_rate_over_D's": 2.3}, "250 °C": {"prefactor_THz": 57.0, "log10_of_the_rate_per_second": {"r²SCAN": 0.6, "HSE06": 1.0, "DD-PBE0": 0.9, "HISS": 0.3, "HSE06, relaxed": 1.1}, "range_in_decades": 0.8, "H's_rate_over_D's": 1.8}, "400 °C": {"prefactor_THz": 49.0, "log10_of_the_rate_per_second": {"r²SCAN": 3.4, "HSE06": 3.8, "DD-PBE0": 3.7, "HISS": 3.2, "HSE06, relaxed": 3.9}, "range_in_decades": 0.6, "H's_rate_over_D's": 1.6}}}]}], "note_on_the_runs": "A run of rough relaxations has up to four, with the time of all and the steps of the longest.", "run_times": ["rough r²SCAN relaxations of a search, in our DFT code, 27 runs (174 atoms): 304 to 765 s each on 8 vCPUs (AMD EPYC).", "rough r²SCAN bands, with their saddles and descents, in our DFT code, 39 runs (174 atoms): 94 to 2,791 s each on 8 vCPUs (AMD EPYC).", "r²SCAN saddle search and single point, in our DFT code, 4 runs (174 atoms): 197 to 404 s each on 8 vCPUs (AMD EPYC).", "single points in HSE06, DD-PBE0, HISS, with the search for lower states, in our DFT code, 6 runs (174 atoms): 39 to 104 s each on one H200.", "HSE06 saddle search and single point, in our DFT code, 3 runs (174 atoms): 29 to 37 s each on one H200.", "r²SCAN relaxation and single point, in our DFT code, 3 runs (174 atoms): 162 to 340 s each on 8 vCPUs (AMD EPYC).", "HSE06 relaxation and single point, in our DFT code, 3 runs (174 atoms): 25 to 27 s each on one H200.", "the whole cell's rough r²SCAN force constants, by finite differences, in our DFT code, 4 runs (174 atoms): 183 to 218 s each on one H200.", "single point with r²SCAN, then the RPA, in our DFT code, 2 runs (174 atoms): 102 to 104 s each on one H200.", "the whole cell's rough r²SCAN force constants, by finite differences, in our DFT code, 2 runs (174 atoms): 210 to 297 s each on one H100.", "single points in r²SCAN, HSE06, DD-PBE0, HISS, with the search for lower states, in our DFT code, 5 runs (174 atoms): 43 to 129 s each on one H100."]}